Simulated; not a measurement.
{"film": "amorphous In–Ga–Zn oxide (In:Ga:Zn = 5:1:6)", "defect": "an added O₂ molecule", "series": "O₂ molecules in amorphous In–Ga–Zn oxide (In:Ga:Zn = 5:1:6), from site to site", "method": "Plane-wave PAW DFT in our DFT code, at the one k-point (¼, ¼, ¼) and at the film's own fixed lattice. r²SCAN found the structures, with the middle of a smooth cutoff at 330 eV in the searches and then at 540 eV. HSE06, DD-PBE0 and HISS are single points at those structures, at 510 eV. DD-PBE0 has 1/ε∞ = 0.256 of exact exchange, by the film's calculated ε∞, and HISS is a double range-separated hybrid. An even number of electrons was relaxed without spin, and then tested for a lower magnetic state in r²SCAN, but not in the hybrids. \"HSE06, relaxed\" is no single point, but has each structure converged again in HSE06. At each charge DFT relaxed starting structures about the site. Where a first round of those gave a form of the wanted sort, with an even number of electrons, a learned potential proposed more. The lowest form of that sort was taken, which needn't be the lowest in the cell. Where hops were searched, it then settled, step by step, into any lower minimum that it reaches with its charge kept, either over less than 0.2 eV or, if that minimum is no hop away, by a way no higher than its lowest hop. The film wasn't annealed about it. The two added O stay bonded: as a molecule at 0, a superoxide at −1 and a peroxide at −2. Unlike other even forms, the molecule was relaxed with spin, as a triplet, and has to keep at least 1.4 of its spin of 2 on its own atoms. Two separate added O may lie lower, and so may the charge −4, as two oxide ions. The first starts lay within about 3.5 Å of the chosen O, and were followed wherever they relaxed to. No dispersion correction was added, which would lower a molecule's energy in the film. Its turning and rattling are treated as harmonic vibrations, which is crude in a wide void. A hop moves the defect by over 1.5 Å, or changes which anions are bonded to each other. It keeps its charge all the way, and in r²SCAN has a barrier back of at least 0.15 eV. Ways on which the charge leaves for a band weren't aimed at, and don't count. A hop may only cross the void that it's in, and leaving that can take several times as much, so the lowest doesn't show how mobile it is. It starts beside its cell's widest void, so the barriers to leaving that are probably higher than those between narrower places. Only the triplet's moves to other voids were aimed at, and at most sites only to those in which the molecule has at least 1.6 of its spin. That shuts out narrow voids, and any where it shares its spin with the film's O. A way counts if it keeps 1.4 at every minimum, though it may have less at a saddle. Splitting, or bonding to the film's O as a singlet, may be easier. A hop's barrier is r²SCAN's highest saddle over the start, with no zero-point energy or correction for images. Where it has several, those within 0.1 eV of that one were tested too, and some lower ones, as where its prefactor is large. Its rate adds the waiting time over any of them that lengthens the wait by a quarter or more in some method. An untested one may still be the slowest. A rate is along that one way, and counts no time in any minimum but the start. A hop's end may fall further. A single hop may be undone, so these aren't the activation energies of diffusion. Climbing-image nudged elastic bands (NEBs) ran towards the likeliest neighbouring minima. A saddle was sought at each hump, and any that converged was relaxed down both sides, until saddles, or NEBs with no hump, joined the two ends, or a few rounds had run. The lowest hops found are given, with each sort of end in turn. Rates are from harmonic transition-state theory with quantum modes and no thermal expansion, times Skodje and Truhlar's tunnelling factor for a parabolic barrier. A prefactor is one saddle's rate divided by exp(−barrier/kT), so it includes the zero-point energy, which the barrier leaves out. Every method's rate has r²SCAN's prefactor, in which any other mode within 15 cm⁻¹ of zero counts as 15. The modes are the whole cell's, at the lower cutoff. Structures and charges are r²SCAN's. A way that was still unjoined after a few rounds of NEBs was dropped, unless those put it under every joined hop, in which case more were run. In, Ga and Zn count as bonded to O, F or N within 2.65, 2.35 and 2.5 Å, and to Cl within 0.35 more. Two anions are bonded within 2.1 Å, or 2.3 with Cl. A metal's count of O leaves out an added O₂. Its bond to O is broken or made if it passes that length by 0.15 Å on both sides.", "film's_making": "The film is modelled by 7 cubic, periodic and stoichiometric cells of 162 atoms, with no surface and no hydrogen of their own. A learned potential cooled each from a melt, at 10 K/ps from 1,900 to 700 K, at no pressure. 1 more of this film's cells was dropped for beginning to crystallise. r²SCAN relaxed the cells to zero pressure, though a cube keeps a shear stress of about 1 GPa, and aged them: it put a vacancy (neutral, and +2) or a proton at each O, or a hydride beside each metal atom, relaxed, undid that and relaxed again, and kept any form that was over 0.04 eV lower with no O–O or metal–metal bond. A wider search can still find lower ones. A sputtered or ALD film isn't made so, and its structure may differ.", "known_errors": "At 14 sites of seven such defects in two compositions, r²SCAN's search was repeated with about twice the starts and paths. Two, of F and Cl in an O's place, found lower starts and hadn't ended. Of the others' 14 lowest barriers, eight stayed within 0.05 eV, and six fell, by 3 to 23%, so a lower hop is often missed. Converged again in cells four times as large, in r²SCAN at the lower cutoff, 13 barriers moved by 0.06 eV (root mean square; 4% of their mean), and one of them by about 20%. Another, which moves 26 atoms, didn't converge there. At the same structures, 94 r²SCAN barriers, none of them O₂'s, differed in VASP by 0.05 eV (root mean square; 4% of their mean), and the oxide ion's by 9%. Against the RPA at the same structures, 131 barriers of F, Cl, N₂ and the oxide ion differed by 8% in r²SCAN, 4% in HSE06, 5% in DD-PBE0 and 14% in HISS (root mean squares, over their mean of 1.3 eV). These defects' prefactors weren't tested, and nor was the harmonic approximation.", "lab_check": "We know of no measured barrier or rate that is surely this defect's, so these values are unchecked.", "cell": {"atoms": "In30 Ga6 Zn36 O90", "side_Å": 12.66, "film's_density_g/cm³": 6.14}, "site": "cell 1, site 138, an O that was chosen beside its cell's widest void", "charges": [{"charge": "0", "start": {"it_is": "a triplet O₂ molecule", "bonds": ["O–O at 1.220 Å"], "its_anions": [{"atom": "O", "its_metals_(and_how_many_O_each_has)": "Zn at 2.33 Å (4 O)", "Bader_charge_e": -0.1, "spin": 0.86}, {"atom": "O", "its_metals_(and_how_many_O_each_has)": "In at 2.56 Å (5 O)", "Bader_charge_e": -0.12, "spin": 0.84}]}, "other_charges'_lowest_forms,_with_electrons_at_the_conduction_edge": {"−1": {"away_Å": 0.3, "over_this_start,_with_that_move_but_no_barrier_eV": {"r²SCAN": -0.48, "HSE06": -0.73, "DD-PBE0": -1.05, "HISS": -1.12, "HSE06, relaxed": -0.75}}, "−2": {"away_Å": 4.7, "over_this_start,_with_that_move_but_no_barrier_eV": {"r²SCAN": -0.54, "HSE06": -1.0, "DD-PBE0": -1.66, "HISS": -2.04}}}, "search": "12 relaxations at neighbouring places, 5 NEBs and 5 saddles, some of which may be the same", "hops": "None with a converged saddle, and its charge and spin kept all the way, was found within about 3.5 eV, which doesn't show that there is none.", "notes": ["In r²SCAN, HSE06, DD-PBE0, HISS and relaxed HSE06, another charge's lowest form lies under this one, so it may sooner change its charge in a film that has free electrons. Doing so in place may take more."]}], "note_on_the_runs": "A run of rough relaxations has up to four, with the time of all and the steps of the longest.", "run_times": ["rough r²SCAN relaxations of a search, in our DFT code, 3 runs (164 atoms): 1,194 to 1,807 s each on 8 vCPUs (Intel Xeon).", "rough r²SCAN bands, with their saddles and descents, in our DFT code, 5 runs (164 atoms): 450 to 11,378 s each on 8 vCPUs (AMD EPYC, Intel Xeon)."]}